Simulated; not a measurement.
{"series": "Thermal ALD from Rh(EtCp)(chd) and H2", "what_changes": "the film or its face", "about": "These values are gathered from the members' own records, and the series may have further members that aren't given here. A pair of members is compared in the methods that have both. The methods disagree on it if two put it in opposite orders, each by more than any stated margin, and it's otherwise too close to tell if one is within that margin. Signs are counted likewise. A percentage is null where the mean size is within the margin. Agreement between methods doesn't show that they're right.", "quantities": [{"quantity": "the lowest temperature at which the film grows, limited or not, in K", "methods_and_checks": ["Our own mean-field simulations of thermal ALD on one face of the film, every 25 °C from 50 to 650 °C, with rate constants from plane-wave DFT: rev-vdW-DF2's structures and vibrations, and each functional's single points. Doses are 10 Pa of the precursor for 2 s and 100 Pa of each co-reactant for 10 s. optB88-vdW is close kin to rev-vdW-DF2, and RPBE has no dispersion, which can give a molecule a false barrier to landing. The model has only the film's own surface and buries free carbon only where a quantity says so, so it can miss the decomposition that ends a real window. It assumes that by-products never return, so that an uphill cycle can run, that a dose of Si or B limits itself, and that just one layer of a compound film can react in a cycle, and mixes freely. It also assumes that H and a co-reactant's own species don't crowd the precursor's, though in DFT's layers they do. Many windows rest on that, so a note gives rev-vdW-DF2's value with shared crowding where it differs. Each cycle has its own list of steps, whose choice can change a carbon-bearing precursor's growth hundreds of times, and decide whether there is any. A full layer can jam, since a step's products need their whole size in it, which can give a false lack of growth. Growth can be very sensitive to those sizes: making one residue 7% smaller cut one cycle's a hundredfold, and giving fragments that differ only in H their own sizes, in place of one, moved some onsets by over 200 K, in several functionals alike. Growth counts as the film's where it's near its composition, the precursor doesn't go on depositing with its residues, and no one foreign solid stays favoured, with over one atom a nm² of its foreign elements on the face, through all the doses (in unlimited growth, the precursor's) of the last cycle, or of most of the last ones where they swing. One usually is after some dose, so a real film may be impure. Growth doesn't count as self-limited where a longer dose of the precursor, or of a co-reactant with Al or Zn, was found to raise the deposit steeply, to several layers. All four functionals put every checked deposition from a halide, a carbonyl or RuO4 too far uphill, by about half of its enthalpy's mean size, so a lack of growth, or etching, may be false even where they agree. This model missed our pass mark against published processes (70% of each outcome right, and temperatures within 50 K, better than guessing their median and 75% in order). So did an earlier version, whose cases guided its changes. It ran at its own doses, on flat faces, and is fitted to no case, but wasn't built blind to any. Growth counted, self-limited or not, at any temperature that the paper tried, unless one foreign solid stayed favoured. The figures are rev-vdW-DF2's. Its new cases are too few for a pass. Of 6 processes that grew the metal, it grew it in 3, but all of those are just old cases with one more dose. In 6 that grew an oxide or a nitride, it grew no metal, but nothing else either. For 7 precursors, its temperatures of decomposition were a mean 219 K from the published ones (42% of the absolute temperature; +162 K with its sign), or 120 K (23%; +40 K) if their carbon can become graphite, against 85 K for guessing their median. Many of the published ones are only upper bounds, and one is disputed. On the old cases, which are no test of the changes, it grew the metal in 19 of the 24 that did (RPBE in 4, and rev-vdW-DF2 in 2 if every adsorbate crowds every other), and wrongly in 3 of the 11 that didn't. It was off by 78 K (16%; +58 K) in 18 lowest reported temperatures of growth, against 47 K for guessing, and by 267 K (50%; +255 K) in 8 of decomposition, or 126 K (24%; +37 K) with graphite, against 86 K. Temperatures outside 50 to 650 °C count as those ends, and without graphite 9 of the 15 precursors didn't decompose below 650 °C. Most of the processes that grew the metal burn the ligands of Ru, Rh or Ir, and none confirms the model's growth from a chloride, or of a silicide or an aluminide. The model also missed our pass mark on published processes for Co, Cu, Ni, Pt, W and four nitrides, with no silicide or aluminide among them. They were listed beforehand, but the model was then changed after runs on closely related cycles, and a few weren't calculated. In rev-vdW-DF2 it grew the metal in 13 of 15 that did (7 if every adsorbate crowds every other, and 4 in RPBE), though two of those were only a Cu precursor's own decomposition. The count stayed at 13 until more of nitrogen's steps were added, which made it 14, but that came after these results had been seen, so the gain is no test. It grew the metal in just 2 of 12 more that had been set aside as poorer tests. It grew a conducting nitride in 2 of 10 that did, and only from 450 °C. Of 28 that gave an oxide, another nitride or nothing, it wrongly grew the conductor in 11 (4 with that crowding), and nothing in 14. With O₂ or O₃ as the only co-reactant, all 12 processes of Co, Cu, Ni and W really gave oxides, but it gave the metal in 7. It was off by a mean 122 K (23% of the absolute temperature; +89 K with its sign) in 11 lowest reported temperatures of growth, most of all on the nitrides, against 79 K for guessing their median. In 11 temperatures of decomposition, many only bounds and none on Cu or Ni, it was off by 264 K (51%; +264 K), or 135 K (26%; +84 K) with graphite, against 66 K. Those figures count as 650 °C the 2 that didn't grow below that, and the 7 that didn't decompose (1 with graphite)."], "members": [{"member": "Rh(100)", "note": "None up to 923 K in optB88-vdW and RPBE. With shared crowding, none. The cycles already deposit from 498 K in rev-vdW-DF2 (solid C) and 473 K in optB88-vdW (solid C), and only the favouring of that solid keeps this from counting. How much of it would form wasn't calculated. At 350 °C rev-vdW-DF2 favours solid C after Rh(EtCp)(chd), by 0.66 eV an atom. The model keeps such atoms on top, for another dose to remove, so a real film may be less pure, or that solid. The precursor's carbon has no sink in the model's main runs, so any that stays shuts the face, and limits the growth by assumption. A lack of deposition by the precursor alone, or a window's upper end, is therefore no sign that it's stable. In the other limit, if its carbon can also become graphite with no barrier, which may be too easy, the precursor alone first goes on depositing at 275 °C in rev-vdW-DF2. Only bare C atoms and chains become graphite, so any other fragments can jam the face, and delay that by over 100 K.", "rev-vdW-DF2": 573.0, "r²SCAN+rVV10": 523.0}, {"member": "Rh(111)", "note": "None up to 923 K in RPBE. With shared crowding, 598 K. The cycles already deposit from 548 K in rev-vdW-DF2 (solid C) and 523 K in optB88-vdW (solid C), and only the favouring of that solid keeps this from counting. How much of it would form wasn't calculated. At 350 °C rev-vdW-DF2 favours solid C after Rh(EtCp)(chd), by 0.81 eV an atom. The model keeps such atoms on top, for another dose to remove, so a real film may be less pure, or that solid. The precursor's carbon has no sink in the model's main runs, so any that stays shuts the face, and limits the growth by assumption. A lack of deposition by the precursor alone, or a window's upper end, is therefore no sign that it's stable. In the other limit, if its carbon can also become graphite with no barrier, which may be too easy, the precursor alone first goes on depositing at 325 °C in rev-vdW-DF2. Only bare C atoms and chains become graphite, so any other fragments can jam the face, and delay that by over 100 K.", "rev-vdW-DF2": 573.0, "r²SCAN+rVV10": 573.0, "optB88-vdW": 573.0}, {"member": "Rh(211)", "note": "Perhaps lower in RPBE. With shared crowding, none. The cycles already deposit from 573 K in rev-vdW-DF2 (solid C) and 573 K in optB88-vdW (solid C), and only the favouring of that solid keeps this from counting. How much of it would form wasn't calculated. At 375 °C rev-vdW-DF2 favours solid C after Rh(EtCp)(chd), by 0.69 eV an atom. The model keeps such atoms on top, for another dose to remove, so a real film may be less pure, or that solid. At 100 and 450 to 650 °C in RPBE the deposit rises in step with the precursor's dose, though the precursor alone deposits almost nothing. That run has only the shared steps, and may crowd the precursor's own O, N or Si differently, so either result may be false. In the model all sites are alike, and each fragment and top has the best place that was found, so on this face every site can act as the step's edge, and the terraces have no paths of their own. As the precursor lands, a ligand already lets go of much of its hold on the metal, so its binding includes that, and its first barriers aren't those of the whole molecule. Whether a search finds such a form is partly chance, and can make similar precursors' binding differ by over 2 eV. The precursor's carbon has no sink in the model's main runs, so any that stays shuts the face, and limits the growth by assumption. A lack of deposition by the precursor alone, or a window's upper end, is therefore no sign that it's stable. In the other limit, if its carbon can also become graphite with no barrier, which may be too easy, the precursor alone first goes on depositing at 275 °C in rev-vdW-DF2. Only bare C atoms and chains become graphite, so any other fragments can jam the face, and delay that by over 100 K. Growth counts as self-limited at 150 to 175 °C in RPBE, though it's unlimited at a lower temperature. Only thresholds tell the two apart, so it may still rise in step with the dose. At 300 °C in rev-vdW-DF2 the cycles don't settle, but swing, and their mean is given. Such swings need the model's uniform layer, and may not be real.", "rev-vdW-DF2": 598.0, "r²SCAN+rVV10": 598.0, "optB88-vdW": 598.0, "RPBE": 323.0}], "agreement": {"margin": 25.0, "all methods but RPBE": {"on_each_member's_sign": {"agree": 3, "disagree": 0}, "on_each_pair's_order": {"agree": 0, "disagree": 0, "too_close_to_tell": 3}}, "all methods": {"on_each_member's_sign": {"agree": 3, "disagree": 0}, "on_each_pair's_order": {"agree": 0, "disagree": 0, "too_close_to_tell": 3}}, "r²SCAN+rVV10 against rev-vdW-DF2": {"on_each_member's_sign": {"agree": 3, "disagree": 0}, "on_each_pair's_order": {"agree": 0, "disagree": 0, "too_close_to_tell": 3}, "mean_difference": -16.7, "mean_absolute_difference_as_percent_of_the_mean_size": 2.9, "mean_absolute_difference_in_changes_between_members_as_percent_of_their_mean_size": null}, "optB88-vdW against rev-vdW-DF2": {"on_each_member's_sign": {"agree": 2, "disagree": 0}, "on_each_pair's_order": {"agree": 0, "disagree": 0, "too_close_to_tell": 1}, "mean_difference": 0.0, "mean_absolute_difference_as_percent_of_the_mean_size": 0.0, "mean_absolute_difference_in_changes_between_members_as_percent_of_their_mean_size": null}}}, {"quantity": "the lowest temperature at which one dose of the precursor by itself leaves a C atom a nm² in broken ligands, in K", "methods_and_checks": ["Our own mean-field simulations of thermal ALD on one face of the film, every 25 °C from 50 to 650 °C, with rate constants from plane-wave DFT: rev-vdW-DF2's structures and vibrations, and each functional's single points. Doses are 10 Pa of the precursor for 2 s and 100 Pa of each co-reactant for 10 s. optB88-vdW is close kin to rev-vdW-DF2, and RPBE has no dispersion, which can give a molecule a false barrier to landing. The model has only the film's own surface and buries free carbon only where a quantity says so, so it can miss the decomposition that ends a real window. It assumes that by-products never return, so that an uphill cycle can run, that a dose of Si or B limits itself, and that just one layer of a compound film can react in a cycle, and mixes freely. It also assumes that H and a co-reactant's own species don't crowd the precursor's, though in DFT's layers they do. Many windows rest on that, so a note gives rev-vdW-DF2's value with shared crowding where it differs. Each cycle has its own list of steps, whose choice can change a carbon-bearing precursor's growth hundreds of times, and decide whether there is any. A full layer can jam, since a step's products need their whole size in it, which can give a false lack of growth. Growth can be very sensitive to those sizes: making one residue 7% smaller cut one cycle's a hundredfold, and giving fragments that differ only in H their own sizes, in place of one, moved some onsets by over 200 K, in several functionals alike. Growth counts as the film's where it's near its composition, the precursor doesn't go on depositing with its residues, and no one foreign solid stays favoured, with over one atom a nm² of its foreign elements on the face, through all the doses (in unlimited growth, the precursor's) of the last cycle, or of most of the last ones where they swing. One usually is after some dose, so a real film may be impure. Growth doesn't count as self-limited where a longer dose of the precursor, or of a co-reactant with Al or Zn, was found to raise the deposit steeply, to several layers. All four functionals put every checked deposition from a halide, a carbonyl or RuO4 too far uphill, by about half of its enthalpy's mean size, so a lack of growth, or etching, may be false even where they agree. This model missed our pass mark against published processes (70% of each outcome right, and temperatures within 50 K, better than guessing their median and 75% in order). So did an earlier version, whose cases guided its changes. It ran at its own doses, on flat faces, and is fitted to no case, but wasn't built blind to any. Growth counted, self-limited or not, at any temperature that the paper tried, unless one foreign solid stayed favoured. The figures are rev-vdW-DF2's. Its new cases are too few for a pass. Of 6 processes that grew the metal, it grew it in 3, but all of those are just old cases with one more dose. In 6 that grew an oxide or a nitride, it grew no metal, but nothing else either. For 7 precursors, its temperatures of decomposition were a mean 219 K from the published ones (42% of the absolute temperature; +162 K with its sign), or 120 K (23%; +40 K) if their carbon can become graphite, against 85 K for guessing their median. Many of the published ones are only upper bounds, and one is disputed. On the old cases, which are no test of the changes, it grew the metal in 19 of the 24 that did (RPBE in 4, and rev-vdW-DF2 in 2 if every adsorbate crowds every other), and wrongly in 3 of the 11 that didn't. It was off by 78 K (16%; +58 K) in 18 lowest reported temperatures of growth, against 47 K for guessing, and by 267 K (50%; +255 K) in 8 of decomposition, or 126 K (24%; +37 K) with graphite, against 86 K. Temperatures outside 50 to 650 °C count as those ends, and without graphite 9 of the 15 precursors didn't decompose below 650 °C. Most of the processes that grew the metal burn the ligands of Ru, Rh or Ir, and none confirms the model's growth from a chloride, or of a silicide or an aluminide. The model also missed our pass mark on published processes for Co, Cu, Ni, Pt, W and four nitrides, with no silicide or aluminide among them. They were listed beforehand, but the model was then changed after runs on closely related cycles, and a few weren't calculated. In rev-vdW-DF2 it grew the metal in 13 of 15 that did (7 if every adsorbate crowds every other, and 4 in RPBE), though two of those were only a Cu precursor's own decomposition. The count stayed at 13 until more of nitrogen's steps were added, which made it 14, but that came after these results had been seen, so the gain is no test. It grew the metal in just 2 of 12 more that had been set aside as poorer tests. It grew a conducting nitride in 2 of 10 that did, and only from 450 °C. Of 28 that gave an oxide, another nitride or nothing, it wrongly grew the conductor in 11 (4 with that crowding), and nothing in 14. With O₂ or O₃ as the only co-reactant, all 12 processes of Co, Cu, Ni and W really gave oxides, but it gave the metal in 7. It was off by a mean 122 K (23% of the absolute temperature; +89 K with its sign) in 11 lowest reported temperatures of growth, most of all on the nitrides, against 79 K for guessing their median. In 11 temperatures of decomposition, many only bounds and none on Cu or Ni, it was off by 264 K (51%; +264 K), or 135 K (26%; +84 K) with graphite, against 66 K. Those figures count as 650 °C the 2 that didn't grow below that, and the 7 that didn't decompose (1 with graphite)."], "members": [{"member": "Rh(100)", "note": "None up to 923 K in RPBE. Perhaps lower in rev-vdW-DF2, r²SCAN+rVV10 and optB88-vdW. The precursor's carbon has no sink in the model's main runs, so any that stays shuts the face, and limits the growth by assumption. A lack of deposition by the precursor alone, or a window's upper end, is therefore no sign that it's stable. In the other limit, if its carbon can also become graphite with no barrier, which may be too easy, the precursor alone first goes on depositing at 275 °C in rev-vdW-DF2. Only bare C atoms and chains become graphite, so any other fragments can jam the face, and delay that by over 100 K.", "rev-vdW-DF2": 323.0, "r²SCAN+rVV10": 323.0, "optB88-vdW": 323.0}, {"member": "Rh(111)", "note": "None up to 923 K in RPBE. Perhaps lower in rev-vdW-DF2, r²SCAN+rVV10 and optB88-vdW. The precursor's carbon has no sink in the model's main runs, so any that stays shuts the face, and limits the growth by assumption. A lack of deposition by the precursor alone, or a window's upper end, is therefore no sign that it's stable. In the other limit, if its carbon can also become graphite with no barrier, which may be too easy, the precursor alone first goes on depositing at 325 °C in rev-vdW-DF2. Only bare C atoms and chains become graphite, so any other fragments can jam the face, and delay that by over 100 K.", "rev-vdW-DF2": 323.0, "r²SCAN+rVV10": 323.0, "optB88-vdW": 323.0}, {"member": "Rh(211)", "note": "Perhaps lower in rev-vdW-DF2, r²SCAN+rVV10, optB88-vdW and RPBE. At 100 and 450 to 650 °C in RPBE the deposit rises in step with the precursor's dose, though the precursor alone deposits almost nothing. That run has only the shared steps, and may crowd the precursor's own O, N or Si differently, so either result may be false. In the model all sites are alike, and each fragment and top has the best place that was found, so on this face every site can act as the step's edge, and the terraces have no paths of their own. As the precursor lands, a ligand already lets go of much of its hold on the metal, so its binding includes that, and its first barriers aren't those of the whole molecule. Whether a search finds such a form is partly chance, and can make similar precursors' binding differ by over 2 eV. The precursor's carbon has no sink in the model's main runs, so any that stays shuts the face, and limits the growth by assumption. A lack of deposition by the precursor alone, or a window's upper end, is therefore no sign that it's stable. In the other limit, if its carbon can also become graphite with no barrier, which may be too easy, the precursor alone first goes on depositing at 275 °C in rev-vdW-DF2. Only bare C atoms and chains become graphite, so any other fragments can jam the face, and delay that by over 100 K.", "rev-vdW-DF2": 323.0, "r²SCAN+rVV10": 323.0, "optB88-vdW": 323.0, "RPBE": 323.0}], "agreement": {"margin": 25.0, "all methods but RPBE": {"on_each_member's_sign": {"agree": 3, "disagree": 0}, "on_each_pair's_order": {"agree": 0, "disagree": 0, "too_close_to_tell": 3}}, "all methods": {"on_each_member's_sign": {"agree": 3, "disagree": 0}, "on_each_pair's_order": {"agree": 0, "disagree": 0, "too_close_to_tell": 3}}, "r²SCAN+rVV10 against rev-vdW-DF2": {"on_each_member's_sign": {"agree": 3, "disagree": 0}, "on_each_pair's_order": {"agree": 0, "disagree": 0, "too_close_to_tell": 3}, "mean_difference": 0.0, "mean_absolute_difference_as_percent_of_the_mean_size": 0.0, "mean_absolute_difference_in_changes_between_members_as_percent_of_their_mean_size": null}, "optB88-vdW against rev-vdW-DF2": {"on_each_member's_sign": {"agree": 3, "disagree": 0}, "on_each_pair's_order": {"agree": 0, "disagree": 0, "too_close_to_tell": 3}, "mean_difference": 0.0, "mean_absolute_difference_as_percent_of_the_mean_size": 0.0, "mean_absolute_difference_in_changes_between_members_as_percent_of_their_mean_size": null}}}, {"quantity": "the lowest temperature at which the precursor by itself goes on depositing if its carbon can also become graphite with no barrier, in K", "methods_and_checks": ["Our own mean-field simulations of thermal ALD on one face of the film, every 25 °C from 50 to 650 °C, with rate constants from plane-wave DFT: rev-vdW-DF2's structures and vibrations, and each functional's single points. Doses are 10 Pa of the precursor for 2 s and 100 Pa of each co-reactant for 10 s. optB88-vdW is close kin to rev-vdW-DF2, and RPBE has no dispersion, which can give a molecule a false barrier to landing. The model has only the film's own surface and buries free carbon only where a quantity says so, so it can miss the decomposition that ends a real window. It assumes that by-products never return, so that an uphill cycle can run, that a dose of Si or B limits itself, and that just one layer of a compound film can react in a cycle, and mixes freely. It also assumes that H and a co-reactant's own species don't crowd the precursor's, though in DFT's layers they do. Many windows rest on that, so a note gives rev-vdW-DF2's value with shared crowding where it differs. Each cycle has its own list of steps, whose choice can change a carbon-bearing precursor's growth hundreds of times, and decide whether there is any. A full layer can jam, since a step's products need their whole size in it, which can give a false lack of growth. Growth can be very sensitive to those sizes: making one residue 7% smaller cut one cycle's a hundredfold, and giving fragments that differ only in H their own sizes, in place of one, moved some onsets by over 200 K, in several functionals alike. Growth counts as the film's where it's near its composition, the precursor doesn't go on depositing with its residues, and no one foreign solid stays favoured, with over one atom a nm² of its foreign elements on the face, through all the doses (in unlimited growth, the precursor's) of the last cycle, or of most of the last ones where they swing. One usually is after some dose, so a real film may be impure. Growth doesn't count as self-limited where a longer dose of the precursor, or of a co-reactant with Al or Zn, was found to raise the deposit steeply, to several layers. All four functionals put every checked deposition from a halide, a carbonyl or RuO4 too far uphill, by about half of its enthalpy's mean size, so a lack of growth, or etching, may be false even where they agree. This model missed our pass mark against published processes (70% of each outcome right, and temperatures within 50 K, better than guessing their median and 75% in order). So did an earlier version, whose cases guided its changes. It ran at its own doses, on flat faces, and is fitted to no case, but wasn't built blind to any. Growth counted, self-limited or not, at any temperature that the paper tried, unless one foreign solid stayed favoured. The figures are rev-vdW-DF2's. Its new cases are too few for a pass. Of 6 processes that grew the metal, it grew it in 3, but all of those are just old cases with one more dose. In 6 that grew an oxide or a nitride, it grew no metal, but nothing else either. For 7 precursors, its temperatures of decomposition were a mean 219 K from the published ones (42% of the absolute temperature; +162 K with its sign), or 120 K (23%; +40 K) if their carbon can become graphite, against 85 K for guessing their median. Many of the published ones are only upper bounds, and one is disputed. On the old cases, which are no test of the changes, it grew the metal in 19 of the 24 that did (RPBE in 4, and rev-vdW-DF2 in 2 if every adsorbate crowds every other), and wrongly in 3 of the 11 that didn't. It was off by 78 K (16%; +58 K) in 18 lowest reported temperatures of growth, against 47 K for guessing, and by 267 K (50%; +255 K) in 8 of decomposition, or 126 K (24%; +37 K) with graphite, against 86 K. Temperatures outside 50 to 650 °C count as those ends, and without graphite 9 of the 15 precursors didn't decompose below 650 °C. Most of the processes that grew the metal burn the ligands of Ru, Rh or Ir, and none confirms the model's growth from a chloride, or of a silicide or an aluminide. The model also missed our pass mark on published processes for Co, Cu, Ni, Pt, W and four nitrides, with no silicide or aluminide among them. They were listed beforehand, but the model was then changed after runs on closely related cycles, and a few weren't calculated. In rev-vdW-DF2 it grew the metal in 13 of 15 that did (7 if every adsorbate crowds every other, and 4 in RPBE), though two of those were only a Cu precursor's own decomposition. The count stayed at 13 until more of nitrogen's steps were added, which made it 14, but that came after these results had been seen, so the gain is no test. It grew the metal in just 2 of 12 more that had been set aside as poorer tests. It grew a conducting nitride in 2 of 10 that did, and only from 450 °C. Of 28 that gave an oxide, another nitride or nothing, it wrongly grew the conductor in 11 (4 with that crowding), and nothing in 14. With O₂ or O₃ as the only co-reactant, all 12 processes of Co, Cu, Ni and W really gave oxides, but it gave the metal in 7. It was off by a mean 122 K (23% of the absolute temperature; +89 K with its sign) in 11 lowest reported temperatures of growth, most of all on the nitrides, against 79 K for guessing their median. In 11 temperatures of decomposition, many only bounds and none on Cu or Ni, it was off by 264 K (51%; +264 K), or 135 K (26%; +84 K) with graphite, against 66 K. Those figures count as 650 °C the 2 that didn't grow below that, and the 7 that didn't decompose (1 with graphite)."], "members": [{"member": "Rh(100)", "note": "No temperature can be given in RPBE. With shared crowding, 573 K. The precursor's carbon has no sink in the model's main runs, so any that stays shuts the face, and limits the growth by assumption. A lack of deposition by the precursor alone, or a window's upper end, is therefore no sign that it's stable. In the other limit, if its carbon can also become graphite with no barrier, which may be too easy, the precursor alone first goes on depositing at 275 °C in rev-vdW-DF2. Only bare C atoms and chains become graphite, so any other fragments can jam the face, and delay that by over 100 K.", "rev-vdW-DF2": 548.0, "r²SCAN+rVV10": 598.0, "optB88-vdW": 548.0}, {"member": "Rh(111)", "note": "No temperature can be given in RPBE. The precursor's carbon has no sink in the model's main runs, so any that stays shuts the face, and limits the growth by assumption. A lack of deposition by the precursor alone, or a window's upper end, is therefore no sign that it's stable. In the other limit, if its carbon can also become graphite with no barrier, which may be too easy, the precursor alone first goes on depositing at 325 °C in rev-vdW-DF2. Only bare C atoms and chains become graphite, so any other fragments can jam the face, and delay that by over 100 K.", "rev-vdW-DF2": 598.0, "r²SCAN+rVV10": 623.0, "optB88-vdW": 598.0}, {"member": "Rh(211)", "note": "Perhaps lower in RPBE. At 100 and 450 to 650 °C in RPBE the deposit rises in step with the precursor's dose, though the precursor alone deposits almost nothing. That run has only the shared steps, and may crowd the precursor's own O, N or Si differently, so either result may be false. In the model all sites are alike, and each fragment and top has the best place that was found, so on this face every site can act as the step's edge, and the terraces have no paths of their own. As the precursor lands, a ligand already lets go of much of its hold on the metal, so its binding includes that, and its first barriers aren't those of the whole molecule. Whether a search finds such a form is partly chance, and can make similar precursors' binding differ by over 2 eV. The precursor's carbon has no sink in the model's main runs, so any that stays shuts the face, and limits the growth by assumption. A lack of deposition by the precursor alone, or a window's upper end, is therefore no sign that it's stable. In the other limit, if its carbon can also become graphite with no barrier, which may be too easy, the precursor alone first goes on depositing at 275 °C in rev-vdW-DF2. Only bare C atoms and chains become graphite, so any other fragments can jam the face, and delay that by over 100 K.", "rev-vdW-DF2": 548.0, "r²SCAN+rVV10": 573.0, "optB88-vdW": 548.0, "RPBE": 323.0}], "agreement": {"margin": 25.0, "all methods but RPBE": {"on_each_member's_sign": {"agree": 3, "disagree": 0}, "on_each_pair's_order": {"agree": 1, "disagree": 0, "too_close_to_tell": 2}}, "all methods": {"on_each_member's_sign": {"agree": 3, "disagree": 0}, "on_each_pair's_order": {"agree": 1, "disagree": 0, "too_close_to_tell": 2}}, "r²SCAN+rVV10 against rev-vdW-DF2": {"on_each_member's_sign": {"agree": 3, "disagree": 0}, "on_each_pair's_order": {"agree": 1, "disagree": 0, "too_close_to_tell": 2}, "mean_difference": 33.3, "mean_absolute_difference_as_percent_of_the_mean_size": 5.9, "mean_absolute_difference_in_changes_between_members_as_percent_of_their_mean_size": 50.0}, "optB88-vdW against rev-vdW-DF2": {"on_each_member's_sign": {"agree": 3, "disagree": 0}, "on_each_pair's_order": {"agree": 2, "disagree": 0, "too_close_to_tell": 1}, "mean_difference": 0.0, "mean_absolute_difference_as_percent_of_the_mean_size": 0.0, "mean_absolute_difference_in_changes_between_members_as_percent_of_their_mean_size": 0.0}}}, {"quantity": "the width of the film's window of self-limited growth up to 400 °C, in K (25 for each temperature in it)", "methods_and_checks": ["Our own mean-field simulations of thermal ALD on one face of the film, every 25 °C from 50 to 650 °C, with rate constants from plane-wave DFT: rev-vdW-DF2's structures and vibrations, and each functional's single points. Doses are 10 Pa of the precursor for 2 s and 100 Pa of each co-reactant for 10 s. optB88-vdW is close kin to rev-vdW-DF2, and RPBE has no dispersion, which can give a molecule a false barrier to landing. The model has only the film's own surface and buries free carbon only where a quantity says so, so it can miss the decomposition that ends a real window. It assumes that by-products never return, so that an uphill cycle can run, that a dose of Si or B limits itself, and that just one layer of a compound film can react in a cycle, and mixes freely. It also assumes that H and a co-reactant's own species don't crowd the precursor's, though in DFT's layers they do. Many windows rest on that, so a note gives rev-vdW-DF2's value with shared crowding where it differs. Each cycle has its own list of steps, whose choice can change a carbon-bearing precursor's growth hundreds of times, and decide whether there is any. A full layer can jam, since a step's products need their whole size in it, which can give a false lack of growth. Growth can be very sensitive to those sizes: making one residue 7% smaller cut one cycle's a hundredfold, and giving fragments that differ only in H their own sizes, in place of one, moved some onsets by over 200 K, in several functionals alike. Growth counts as the film's where it's near its composition, the precursor doesn't go on depositing with its residues, and no one foreign solid stays favoured, with over one atom a nm² of its foreign elements on the face, through all the doses (in unlimited growth, the precursor's) of the last cycle, or of most of the last ones where they swing. One usually is after some dose, so a real film may be impure. Growth doesn't count as self-limited where a longer dose of the precursor, or of a co-reactant with Al or Zn, was found to raise the deposit steeply, to several layers. All four functionals put every checked deposition from a halide, a carbonyl or RuO4 too far uphill, by about half of its enthalpy's mean size, so a lack of growth, or etching, may be false even where they agree. This model missed our pass mark against published processes (70% of each outcome right, and temperatures within 50 K, better than guessing their median and 75% in order). So did an earlier version, whose cases guided its changes. It ran at its own doses, on flat faces, and is fitted to no case, but wasn't built blind to any. Growth counted, self-limited or not, at any temperature that the paper tried, unless one foreign solid stayed favoured. The figures are rev-vdW-DF2's. Its new cases are too few for a pass. Of 6 processes that grew the metal, it grew it in 3, but all of those are just old cases with one more dose. In 6 that grew an oxide or a nitride, it grew no metal, but nothing else either. For 7 precursors, its temperatures of decomposition were a mean 219 K from the published ones (42% of the absolute temperature; +162 K with its sign), or 120 K (23%; +40 K) if their carbon can become graphite, against 85 K for guessing their median. Many of the published ones are only upper bounds, and one is disputed. On the old cases, which are no test of the changes, it grew the metal in 19 of the 24 that did (RPBE in 4, and rev-vdW-DF2 in 2 if every adsorbate crowds every other), and wrongly in 3 of the 11 that didn't. It was off by 78 K (16%; +58 K) in 18 lowest reported temperatures of growth, against 47 K for guessing, and by 267 K (50%; +255 K) in 8 of decomposition, or 126 K (24%; +37 K) with graphite, against 86 K. Temperatures outside 50 to 650 °C count as those ends, and without graphite 9 of the 15 precursors didn't decompose below 650 °C. Most of the processes that grew the metal burn the ligands of Ru, Rh or Ir, and none confirms the model's growth from a chloride, or of a silicide or an aluminide. The model also missed our pass mark on published processes for Co, Cu, Ni, Pt, W and four nitrides, with no silicide or aluminide among them. They were listed beforehand, but the model was then changed after runs on closely related cycles, and a few weren't calculated. In rev-vdW-DF2 it grew the metal in 13 of 15 that did (7 if every adsorbate crowds every other, and 4 in RPBE), though two of those were only a Cu precursor's own decomposition. The count stayed at 13 until more of nitrogen's steps were added, which made it 14, but that came after these results had been seen, so the gain is no test. It grew the metal in just 2 of 12 more that had been set aside as poorer tests. It grew a conducting nitride in 2 of 10 that did, and only from 450 °C. Of 28 that gave an oxide, another nitride or nothing, it wrongly grew the conductor in 11 (4 with that crowding), and nothing in 14. With O₂ or O₃ as the only co-reactant, all 12 processes of Co, Cu, Ni and W really gave oxides, but it gave the metal in 7. It was off by a mean 122 K (23% of the absolute temperature; +89 K with its sign) in 11 lowest reported temperatures of growth, most of all on the nitrides, against 79 K for guessing their median. In 11 temperatures of decomposition, many only bounds and none on Cu or Ni, it was off by 264 K (51%; +264 K), or 135 K (26%; +84 K) with graphite, against 66 K. Those figures count as 650 °C the 2 that didn't grow below that, and the 7 that didn't decompose (1 with graphite)."], "members": [{"member": "Rh(100)", "note": "With shared crowding, 0 K. The precursor's own deposition leaves 0 K of rev-vdW-DF2's window if its carbon can also become graphite with no barrier. At 350 °C rev-vdW-DF2 favours solid C after Rh(EtCp)(chd), by 0.66 eV an atom. The model keeps such atoms on top, for another dose to remove, so a real film may be less pure, or that solid. The precursor's carbon has no sink in the model's main runs, so any that stays shuts the face, and limits the growth by assumption. A lack of deposition by the precursor alone, or a window's upper end, is therefore no sign that it's stable. In the other limit, if its carbon can also become graphite with no barrier, which may be too easy, the precursor alone first goes on depositing at 275 °C in rev-vdW-DF2. Only bare C atoms and chains become graphite, so any other fragments can jam the face, and delay that by over 100 K.", "rev-vdW-DF2": 125.0, "r²SCAN+rVV10": 175.0, "optB88-vdW": 0.0, "RPBE": 0.0}, {"member": "Rh(111)", "note": "With shared crowding, 100 K. The precursor's own deposition leaves 25 K of rev-vdW-DF2's window if its carbon can also become graphite with no barrier. At 350 °C rev-vdW-DF2 favours solid C after Rh(EtCp)(chd), by 0.81 eV an atom. The model keeps such atoms on top, for another dose to remove, so a real film may be less pure, or that solid. The precursor's carbon has no sink in the model's main runs, so any that stays shuts the face, and limits the growth by assumption. A lack of deposition by the precursor alone, or a window's upper end, is therefore no sign that it's stable. In the other limit, if its carbon can also become graphite with no barrier, which may be too easy, the precursor alone first goes on depositing at 325 °C in rev-vdW-DF2. Only bare C atoms and chains become graphite, so any other fragments can jam the face, and delay that by over 100 K.", "rev-vdW-DF2": 125.0, "r²SCAN+rVV10": 125.0, "optB88-vdW": 125.0, "RPBE": 0.0}, {"member": "Rh(211)", "note": "With shared crowding, 0 K. The precursor's own deposition leaves 0 K of rev-vdW-DF2's window if its carbon can also become graphite with no barrier. At 375 °C rev-vdW-DF2 favours solid C after Rh(EtCp)(chd), by 0.69 eV an atom. The model keeps such atoms on top, for another dose to remove, so a real film may be less pure, or that solid. At 100 and 450 to 650 °C in RPBE the deposit rises in step with the precursor's dose, though the precursor alone deposits almost nothing. That run has only the shared steps, and may crowd the precursor's own O, N or Si differently, so either result may be false. In the model all sites are alike, and each fragment and top has the best place that was found, so on this face every site can act as the step's edge, and the terraces have no paths of their own. As the precursor lands, a ligand already lets go of much of its hold on the metal, so its binding includes that, and its first barriers aren't those of the whole molecule. Whether a search finds such a form is partly chance, and can make similar precursors' binding differ by over 2 eV. The precursor's carbon has no sink in the model's main runs, so any that stays shuts the face, and limits the growth by assumption. A lack of deposition by the precursor alone, or a window's upper end, is therefore no sign that it's stable. In the other limit, if its carbon can also become graphite with no barrier, which may be too easy, the precursor alone first goes on depositing at 275 °C in rev-vdW-DF2. Only bare C atoms and chains become graphite, so any other fragments can jam the face, and delay that by over 100 K. Growth counts as self-limited at 150 to 175 °C in RPBE, though it's unlimited at a lower temperature. Only thresholds tell the two apart, so it may still rise in step with the dose. At 300 °C in rev-vdW-DF2 the cycles don't settle, but swing, and their mean is given. Such swings need the model's uniform layer, and may not be real.", "rev-vdW-DF2": 100.0, "r²SCAN+rVV10": 100.0, "optB88-vdW": 100.0, "RPBE": 50.0}], "agreement": {"margin": 25.0, "all methods but RPBE": {"on_each_member's_sign": {"agree": 2, "disagree": 0, "too_close_to_tell": 1}, "on_each_pair's_order": {"agree": 0, "disagree": 2, "too_close_to_tell": 1}}, "all methods": {"on_each_member's_sign": {"agree": 1, "disagree": 0, "too_close_to_tell": 2}, "on_each_pair's_order": {"agree": 0, "disagree": 2, "too_close_to_tell": 1}}, "r²SCAN+rVV10 against rev-vdW-DF2": {"on_each_member's_sign": {"agree": 3, "disagree": 0}, "on_each_pair's_order": {"agree": 0, "disagree": 0, "too_close_to_tell": 3}, "mean_difference": 16.7, "mean_absolute_difference_as_percent_of_the_mean_size": 14.3, "mean_absolute_difference_in_changes_between_members_as_percent_of_their_mean_size": null}, "optB88-vdW against rev-vdW-DF2": {"on_each_member's_sign": {"agree": 2, "disagree": 0, "too_close_to_tell": 1}, "on_each_pair's_order": {"agree": 0, "disagree": 0, "too_close_to_tell": 3}, "mean_difference": -41.7, "mean_absolute_difference_as_percent_of_the_mean_size": 35.7, "mean_absolute_difference_in_changes_between_members_as_percent_of_their_mean_size": null}, "RPBE against rev-vdW-DF2": {"on_each_member's_sign": {"agree": 1, "disagree": 0, "too_close_to_tell": 2}, "on_each_pair's_order": {"agree": 0, "disagree": 0, "too_close_to_tell": 3}, "mean_difference": -100.0, "mean_absolute_difference_as_percent_of_the_mean_size": 85.7, "mean_absolute_difference_in_changes_between_members_as_percent_of_their_mean_size": null}}}]}